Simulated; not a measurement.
{"property": "how strain changes a point defect's energies", "host": "3C-SiC", "formula": "SiC", "defect": "B on a site of C paired with an interstitial H", "symbol": "B_C–H_i", "method": "Plane-wave PAW DFT, in a supercell of 256 sites with one k-point away from Γ, Gaussian smearing of 0.01 eV and no symmetry, at 0 K and without vibrations, dispersion or spin–orbit coupling. Each charge starts from its own lowest site, structure and spin, which a search of many sites, rebonded shapes and random moves had found in r²SCAN and HSE06, without strain and with an older build. HSE06 relaxed the atoms to 0.005 eV/Å without strain, and to 0.01 at each strain of the series. DD-r²SCAN and r²SCAN each moved the atoms again, without strain. Each method has its own lattice and elastic constants, and its cutoff's middle is 510 eV in HSE06, 570 eV in DD-r²SCAN and 570 eV in r²SCAN. DD-r²SCAN is a dielectric-dependent global hybrid on r²SCAN, whose 15.3% of exact exchange is the inverse of r²SCAN's optical permittivity. G₀W₀ gives only the slope of the host's gap, on r²SCAN's orbitals and lattice and among 6×6×6 k-points. Each relaxed cell was searched for lower electronic states, with an open shell's net spin held. A strained one starts from the unstrained structure and magnetic order, so another form may come lower under strain. Dipoles come from the stress less the perfect supercell's, averaged over the defect's own symmetry. Charged formation energies have Kumagai and Oba's correction, with r²SCAN's static permittivity and its slope in the strain. Their dipoles take the band edge's own slope, in place of the program's estimated offset.", "known_error": "Against measurements, and as a share of their mean size, HSE06 missed the volumes of 12 dopants in Si, Ge, GaAs and diamond by 20% on average, the pressure shifts of 16 levels in Si, Ge, GaAs and InP by 19%, and the traceless dipoles of 6 defects in Si and diamond by 26%, with every clear sign right. Most of those levels' shifts are largely the band's own. No other host was checked, and so no oxide or nitride.", "definitions": "Strain and stress are positive in tension. The conventional cell's a lies along x and its b in the plane of x and y, and tensors are listed as xx, yy, zz, yz, xz and xy. The elastic dipole is minus the formation energy's slope in the strain, with the atoms' chemical potentials fixed. The relaxation volume is that energy's slope in the pressure, where 1 Å³ is 6.24 meV/GPa. It's the crystal's change of volume at a fixed number of sites. An atom's listed neighbours are only its nearest, and may leave out bonds that are over about a tenth longer. A charged defect's values depend on where its electrons go, and have the Fermi level tied to the valence band's top unless they name the conduction band. Where a strain splits either edge, dipoles and slopes take its mean, while the series takes the highest valence state and the lowest conduction one. Under biaxial strain the crystal is a film on the named plane with a free face, and under uniaxial stress a bar along the named direction with free sides, both by linear elasticity. Slopes are for the printed orientation under each equivalent plane or direction. The series takes at each sign the one that lowers the energy most, as if the defect could turn. Each charge is oriented and turned by itself, so the difference of two charges' printed slopes needn't be a level's.", "notes": [], "host_crystal": {"space_group": "F-43m", "a_b_c_Å": {"HSE06": [4.349, 4.349, 4.349], "DD-r²SCAN": [4.344, 4.344, 4.344], "r²SCAN": [4.357, 4.357, 4.357]}, "volume_per_atom_Å3": {"HSE06": 10.28, "DD-r²SCAN": 10.25, "r²SCAN": 10.34}, "bulk_modulus_GPa": {"HSE06": 232, "DD-r²SCAN": 235, "r²SCAN": 226}, "elastic_constants_in_HSE06_GPa": {"C11": 416, "C12": 140, "C44": 259}, "band_gap_eV": {"HSE06": 2.22, "DD-r²SCAN": 2.6, "r²SCAN": 1.72}, "gap_under_pressure_meV_per_GPa": {"HSE06": -2.6, "DD-r²SCAN": -1.9, "r²SCAN": -2.8, "G₀W₀": -0.7}, "dipole_to_add_per_unit_charge_for_the_conduction_band_in_HSE06_eV": [-0.6, -0.6, -0.6, 0.0, 0.0, 0.0]}, "states": [{"charge": 1, "net_spin_μB": 1, "structure_in_HSE06": {"point_group_within_0.04_Å": "mm2", "in_words": "One H lies between the sites, with 1 B at 1.18 Å. One B has 1 H at 1.18 Å and 4 Si at 2.01 to 2.03 Å, and lies on a site of C, which in the perfect crystal has 4 neighbours at a mean 1.88 Å. The largest moments, in μB, are 0.20 on B.", "nearest_atoms_Å": ["B -0.59 0.00 0.00", "H 0.59 0.00 0.00", "Si 0.49 -1.22 1.21", "Si 0.49 1.21 -1.22", "Si -1.78 1.14 1.14", "Si -1.78 -1.15 -1.15"]}, "Bader_charges_and_volumes_in_HSE06": "H -1.00 e and 5.2 Å³; B -1.16 e and 12.8 Å³; the perfect host's C -2.86 e and 16.3 Å³; the perfect host's Si +2.86 e and 4.3 Å³", "elastic_dipole_eV": {"HSE06": [8.3, 9.0, 9.0, -5.1, 0.0, 0.0], "DD-r²SCAN": [8.5, 9.2, 9.2, -5.2, 0.0, 0.0], "r²SCAN": [8.1, 9.3, 9.3, -5.1, 0.0, 0.0]}, "relaxation_volume_Å3": {"HSE06": 6.1, "DD-r²SCAN": 6.1, "r²SCAN": 6.3}, "relaxation_volume_with_the_Fermi_level_at_the_conduction_band_Å3": {"HSE06": 5.7, "DD-r²SCAN": 5.8, "r²SCAN": 5.9}, "slopes_of_the_formation_energy": {"meV_per_%_of_biaxial_strain": {"(0 0 1), (0 1 0)": {"HSE06": -112, "DD-r²SCAN": -117, "r²SCAN": -114}, "(1 0 0)": {"HSE06": -125, "DD-r²SCAN": -128, "r²SCAN": -134}}, "meV_per_%_of_strain_under_uniaxial_stress": {"[1 1 0], [1 -1 0], [1 0 -1], [1 0 1]": {"HSE06": -59, "DD-r²SCAN": -62, "r²SCAN": -60}, "[0 1 1]": {"HSE06": -18, "DD-r²SCAN": -19, "r²SCAN": -24}, "[0 1 -1]": {"HSE06": -115, "DD-r²SCAN": -117, "r²SCAN": -119}}}}, {"charge": 0, "net_spin_μB": 0, "structure_in_HSE06": {"point_group_within_0.04_Å": "mm2", "in_words": "One B has 1 H at 1.18 Å and 4 Si at 1.94 to 2.02 Å, and lies on a site of C, which in the perfect crystal has 4 neighbours at a mean 1.88 Å. One H lies between the sites, with 1 B at 1.18 Å and 2 Si at 1.69 Å.", "nearest_atoms_Å": ["H 0.59 0.00 0.00", "B -0.59 0.00 0.00", "Si 0.51 -1.19 1.20", "Si 0.51 1.20 -1.19", "Si -1.68 -1.14 -1.14", "Si -1.68 1.14 1.14"]}, "Bader_charges_and_volumes_in_HSE06": "B -1.31 e and 12.8 Å³; H -1.20 e and 5.7 Å³", "elastic_dipole_eV": {"HSE06": [6.2, 10.5, 10.5, -1.2, 0.0, 0.0], "DD-r²SCAN": [6.4, 10.7, 10.7, -1.2, 0.0, 0.0], "r²SCAN": [6.2, 10.5, 10.5, -1.1, 0.0, 0.0]}, "relaxation_volume_Å3": {"HSE06": 6.3, "DD-r²SCAN": 6.3, "r²SCAN": 6.4}, "slopes_of_the_formation_energy": {"meV_per_%_of_biaxial_strain": {"(0 0 1), (0 1 0)": {"HSE06": -96, "DD-r²SCAN": -101, "r²SCAN": -99}, "(1 0 0)": {"HSE06": -169, "DD-r²SCAN": -173, "r²SCAN": -169}}, "meV_per_%_of_strain_under_uniaxial_stress": {"[1 1 0], [1 -1 0], [1 0 -1], [1 0 1]": {"HSE06": -51, "DD-r²SCAN": -53, "r²SCAN": -53}, "[0 1 1]": {"HSE06": -78, "DD-r²SCAN": -81, "r²SCAN": -79}, "[0 1 -1]": {"HSE06": -100, "DD-r²SCAN": -103, "r²SCAN": -101}}}}], "levels": [{"transition": "(+1/0)", "notes": ["In r²SCAN it lies outside the gap."], "above_the_valence_band_eV": {"HSE06": 0.02, "DD-r²SCAN": 0.17, "r²SCAN": -0.14}, "growth_of_its_distance_from_the_valence_band_meV_per_GPa": {"HSE06": 1, "DD-r²SCAN": 1, "r²SCAN": 1}, "growth_of_its_distance_from_the_conduction_band_meV_per_GPa": {"HSE06": -4, "DD-r²SCAN": -3, "r²SCAN": -3}}], "agreement_of_the_methods": "Each of the defect's volumes and slopes has 3 methods. Of the 13 that aren't close to zero, they agree on every sign, and their range is a median 4% of the largest size.", "series_in_HSE06": {"hydrostatic_pressure": {"volume_change_%": [-1.5, 0.0, 1.5], "pressure_GPa": [3.59, 0.0, -3.37], "band_gap_eV": [2.214, 2.224, 2.232], "charge_+1": {"change_in_formation_energy_meV": [133, 0, -131], "the_same_at_the_conduction_band_meV": [123, 0, -123], "mean_distance_from_H_to_its_1_nearest_B_Å": [1.178, 1.181, 1.184], "mean_distance_from_B_to_its_1_nearest_H_Å": [1.178, 1.181, 1.184]}, "charge_0": {"change_in_formation_energy_meV": [137, 0, -135], "mean_distance_from_B_to_its_1_nearest_H_Å": [1.181, 1.184, 1.187], "mean_distance_from_H_to_its_1_nearest_B_Å": [1.181, 1.184, 1.187]}, "(+1/0)_above_the_valence_band_eV": [0.024, 0.02, 0.016]}, "biaxial_strain_on_(0 0 1)_unless_another_is_named": {"strain_%": [-2.0, -1.0, 0.0, 1.0, 2.0], "stress_GPa": [-9.89, -4.78, 0.0, 4.47, 8.65], "volume_change_per_unit_strain": 1.33, "band_gap_eV": [2.02, 2.123, 2.224, 2.052, 1.89], "rise_of_the_valence_top_beyond_its_mean_slope_meV": [89, 42, 0, 77, 153], "what_spin–orbit_coupling_would_add_to_that_rise_meV": [0, 0, 0, -4, -4], "charge_+1": {"plane": ["(0 0 1)", "(0 0 1)", null, "(1 0 0)", "(1 0 0)"], "change_in_formation_energy_meV": [215, 127, 0, -53, -119], "the_same_at_the_conduction_band_meV": [11, 26, 0, -225, -452], "mean_distance_from_H_to_its_1_nearest_B_Å": [1.181, 1.181, 1.181, 1.183, 1.186], "mean_distance_from_B_to_its_1_nearest_H_Å": [1.181, 1.181, 1.181, 1.183, 1.186]}, "charge_0": {"plane": ["(0 0 1)", "(0 0 1)", null, "(1 0 0)", "(1 0 0)"], "change_in_formation_energy_meV": [189, 96, 0, -167, -331], "mean_distance_from_B_to_its_1_nearest_H_Å": [1.179, 1.182, 1.184, 1.187, 1.19], "mean_distance_from_H_to_its_1_nearest_B_Å": [1.179, 1.182, 1.184, 1.187, 1.19]}, "(+1/0)_above_the_valence_band_eV": [-0.006, -0.011, 0.02, -0.094, -0.192], "notes": ["At -2%, -1%, +1% and +2%, (+1/0) lies in the valence band, so the charge +1 isn't stable in the gap there, though the supercell holds it."]}, "uniaxial_stress_along_[1 1 0]_unless_another_is_named": {"strain_%": [-1.0, 0.0, 1.0], "stress_GPa": [-5.02, 0.0, 4.76], "volume_change_per_unit_strain": 0.7, "band_gap_eV": [2.122, 2.224, 2.128], "rise_of_the_valence_top_beyond_its_mean_slope_meV": [70, 0, 40], "what_spin–orbit_coupling_would_add_to_that_rise_meV": [-5, 0, -4], "charge_+1": {"direction": ["[0 1 1]", null, "[0 1 -1]"], "change_in_formation_energy_meV": [82, 0, -73], "the_same_at_the_conduction_band_meV": [-20, 0, -168], "mean_distance_from_H_to_its_1_nearest_B_Å": [1.179, 1.181, 1.181], "mean_distance_from_B_to_its_1_nearest_H_Å": [1.179, 1.181, 1.181]}, "charge_0": {"direction": ["[1 1 0]", null, "[0 1 -1]"], "change_in_formation_energy_meV": [50, 0, -99], "mean_distance_from_B_to_its_1_nearest_H_Å": [1.183, 1.184, 1.185], "mean_distance_from_H_to_its_1_nearest_B_Å": [1.183, 1.184, 1.185]}, "(+1/0)_above_the_valence_band_eV": [-0.012, 0.02, -0.006], "notes": ["At -1% and +1%, (+1/0) lies in the valence band, so the charge +1 isn't stable in the gap there, though the supercell holds it."]}}, "run_times": ["HSE06 relaxation and search for lower states of the perfect supercell, in the DFT code (256 atoms): 37 s on one H200.", "HSE06 relaxation and search for lower states, in the DFT code, 2 runs (257 atoms): 33 to 42 s each on one H200.", "HSE06 relaxations and searches for lower states under strain of the perfect supercell, in the DFT code, 5 runs (256 atoms): 50 to 97 s each on one H200.", "HSE06 relaxations and searches for lower states under strain, in the DFT code, 2 runs (257 atoms): 253 to 254 s each on one H200.", "HSE06 relaxations and searches for lower states under strain of the perfect supercell, in the DFT code (256 atoms): 57 s on one H100.", "DD-r²SCAN relaxation and search for lower states of the perfect supercell, in the DFT code (256 atoms): 44 s on one H200.", "DD-r²SCAN relaxation and search for lower states, in the DFT code, 2 runs (257 atoms): 47 to 62 s each on one H200.", "r²SCAN relaxation and search for lower states of the perfect supercell, in the DFT code (256 atoms): 160 s on 8 vCPUs (AMD EPYC).", "r²SCAN relaxation and search for lower states, in the DFT code, 2 runs (257 atoms): 299 to 559 s each on 8 vCPUs (Intel Xeon)."]}